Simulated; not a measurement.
{"formula": "SnP7", "space_group": "P2_1/c", "property": "Bader charges", "method": {"name": "r²SCAN, with Bader's analysis of the density", "program": "our DFT code", "known_error": "In our tests on over 100 crystals, our DFT code's and VASP's mean charges of an element differed by 0.01 e in the median, and by about 0.3 e at most, in perchlorates, where our DFT code's match a calculation with all the electrons."}, "notes": ["Sites are numbered by element in the order of the structure's list, and are given only where an element's atoms differ by 0.05 e or more.", "A Bader charge is not an oxidation state: in a salt it's usually smaller, and in an alloy it also counts how the atoms share the space.", "Our own script averages the atoms' charges, and gives any maximum of the density on a bond between two like atoms of a non-metal or metalloid to those atoms.", "The values leave out spin–orbit coupling."], "values": {"mean_charges_e": {"Sn": 0.81, "P": -0.12}, "charges_of_unlike_sites_e": {"P1": -0.36, "P2": -0.03, "P3": -0.06, "P4": -0.02, "P5": -0.01, "P6": -0.07, "P7": -0.26}, "mean_basin_volumes_Å3": {"Sn": 28.8, "P": 21.2}}, "structure": {"cell": {"a": 9.748, "b": 6.763, "c": 12.734, "beta": 122.23}, "sites": [["Sn", "4e", 0.1815, 0.031, 0.4214], ["P", "4e", 0.0414, 0.0901, 0.8202], ["P", "4e", 0.0532, 0.0876, 0.0866], ["P", "4e", 0.2673, 0.5813, 0.4038], ["P", "4e", 0.2932, 0.5581, 0.6882], ["P", "4e", 0.3619, 0.0701, 0.801], ["P", "4e", 0.3988, 0.0803, 0.0878], ["P", "4e", 0.4052, 0.1147, 0.3617]], "relaxed_in": "r²SCAN", "starting_structure": "a guess, made by putting other elements into another crystal's structure, and relaxing or resizing it with learned potentials"}, "ground_state": {"method": "r²SCAN", "program": "our DFT code", "energy_above_hull_meV_per_atom": 27, "magnetic_order": "none"}, "notes_on_the_results": {"notes": ["The remaining notes are on the crystal's structure and ground state.", "At its size, the gap in r²SCAN is typically 20 to 40% too narrow, by our tests, and can be under half the real one."]}, "run_times": {"this_property": ["Our DFT code, r²SCAN single point with Bader charges (32 atoms, 60 k-points): 24 s on 16 vCPUs (AMD EPYC)."]}}